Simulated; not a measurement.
{"property": "segregation of a dopant, solute or vacancy to a planar fault", "host": "ZnO", "host_structure": "wurtzite", "fault": "I2 stacking fault on (0 0 0 1)", "guest": "a vacancy of O, neutral", "series": ["Guests on sites of O at the I2 stacking fault on (0 0 0 1) in wurtzite ZnO"], "definition": "A segregation energy is that of the cell with the guest at a site, less that with it at the reference, 12.7 Å from the fault's middle. A negative one means that the fault binds the guest. The record is for this charge alone, which needn't be the stable one.", "method": "r²SCAN, with plane waves and PAW, in a fixed periodic cell of 240 sites, in which the faults lie 26 Å apart and the guest 11.2 Å from its images. The learned potential PET-MAD, which knows no charge, relaxed 18 starts, with the guest or its neighbours pushed off each site. r²SCAN relaxed every atom, from each ideal site, shaken and without symmetry. The plane waves faded out smoothly about a cutoff of 540 eV, with Gaussian smearing of 0.01 eV, and energies are taken to zero width. The k-mesh was 2×2×1, shifted off Γ. The DFT code's search for lower electronic states ran on each final structure, and included magnetic ones. HSE06 and PBEsol repeated the main sites as single points on r²SCAN's structures, at 510 and 510 eV. The structures were scaled by 0.999 for PBEsol, which brings the pure host to that functional's own volume. There is no spin–orbit coupling, and no vibration or temperature. Neighbours are listed out to 2.40 Å, or to 1.22 times the nearest one's distance if that is more.", "known_errors": "No segregation energy has been checked against a measurement. Wider or longer cells moved ten guests' energies by 0.003 eV (3%) on average, and at most by 0.019. A search with about three times the starts, and harder shakes, changed one of 32 cases drawn at random by over 0.01 eV: an interstitial H, by 0.08. None of those guests had a lone pair.", "segregation_energy_on_the_site_nearest_the_fault's_middle_eV": {"r2SCAN": -0.013, "HSE06": -0.004, "PBEsol": -0.013}, "agreement": "A method is within 0.01 of zero, so the sign is unsure. They span 0.009, or 90% of their mean size.", "lowest_site_near_the_fault": {"height_ang": 2.3, "segregation_energy_eV": {"r2SCAN": -0.015, "HSE06": -0.005, "PBEsol": -0.014}}, "sites": [{"height_ang": -0.32, "segregation_energy_eV": {"r2SCAN": -0.013, "HSE06": -0.004, "PBEsol": -0.013}, "r2SCAN": {"without_the_guest": {"stacking": "cubic", "neighbours_ang": "3 Zn at 1.972, 1 Zn at 1.982", "bader_charge_e": -1.28}, "neighbours_ang": "1 Zn at 1.735, 3 Zn at 1.757", "gap_on_a_mesh_that_misses_the_band_edges_eV": 1.72}}, {"height_ang": 2.3, "segregation_energy_eV": {"r2SCAN": -0.015, "HSE06": -0.005, "PBEsol": -0.014}, "r2SCAN": {"without_the_guest": {"stacking": "cubic", "neighbours_ang": "3 Zn at 1.972, 1 Zn at 1.982", "bader_charge_e": -1.29}, "neighbours_ang": "1 Zn at 1.729, 2 Zn at 1.752, 1 Zn at 1.757", "gap_on_a_mesh_that_misses_the_band_edges_eV": 1.8}}, {"height_ang": -2.93, "segregation_energy_eV": {"r2SCAN": 0.0}, "r2SCAN": {"without_the_guest": {"stacking": "hexagonal", "neighbours_ang": "3 Zn at 1.972, 1 Zn at 1.977", "bader_charge_e": -1.29}, "neighbours_ang": "1 Zn at 1.726, 3 Zn at 1.751", "gap_on_a_mesh_that_misses_the_band_edges_eV": 1.65}}, {"height_ang": 4.91, "segregation_energy_eV": {"r2SCAN": 0.0}, "r2SCAN": {"without_the_guest": {"stacking": "hexagonal", "neighbours_ang": "3 Zn at 1.971, 1 Zn at 1.977", "bader_charge_e": -1.29}, "neighbours_ang": "1 Zn at 1.719, 3 Zn at 1.749", "gap_on_a_mesh_that_misses_the_band_edges_eV": 1.78}}, {"height_ang": -10.75, "segregation_energy_eV": {"r2SCAN": 0.0}, "r2SCAN": {"without_the_guest": {"stacking": "hexagonal", "neighbours_ang": "3 Zn at 1.971, 1 Zn at 1.977", "bader_charge_e": -1.29}, "neighbours_ang": "1 Zn at 1.722, 3 Zn at 1.749", "gap_on_a_mesh_that_misses_the_band_edges_eV": 1.67}}, {"height_ang": 12.73, "role": "the reference", "stands_at_eV": 0.0, "r2SCAN": {"without_the_guest": {"stacking": "hexagonal", "neighbours_ang": "3 Zn at 1.971, 1 Zn at 1.977", "bader_charge_e": -1.29}, "neighbours_ang": "1 Zn at 1.722, 3 Zn at 1.749", "gap_on_a_mesh_that_misses_the_band_edges_eV": 1.69}}], "relaxation_volume_at_the_reference_from_the_cell's_pressure_r2SCAN_ang3": -9.7, "clean_fault_r2SCAN": {"energy_mJ_per_m2": 68.4, "expansion_along_the_normal_ang": 0.025, "volume_for_each_site_ang3": 11.82}, "perfect_crystal_r2SCAN": {"space_group": "P6_3mc (186)", "unstrained_cell_to_which_the_indices_refer": {"a_ang": 3.236, "b_ang": 3.236, "c_ang": 5.212, "alpha": 90.0, "beta": 90.0, "gamma": 120.0}, "bulk_modulus_at_fixed_shape_and_sites_GPa": 150, "unstrained_gap_eV": 1.26}, "structures_r2SCAN": {"about": "The atoms are those nearest the guest, in Å from it, with z along the fault's normal.", "cell_ang": [[9.707, -5.604, 0.0], [0.0, 11.208, 0.0], [-1.618, -0.934, 26.083]], "at_a_height_of_-0.32_ang": ["Zn 0.000 0.000 -1.735", "Zn 1.442 0.833 0.558", "Zn -0.001 -1.665 0.558", "Zn -1.443 0.833 0.558", "O -1.572 -0.908 -2.560", "O 1.571 -0.908 -2.560", "O 0.000 1.814 -2.560", "O 1.592 0.920 2.546", "O 0.000 -1.838 2.546", "O -1.593 0.920 2.546", "O 3.175 0.011 0.010", "O 1.597 2.745 0.010", "O -1.579 -2.756 0.010", "O 1.578 -2.756 0.010", "O -1.598 2.745 0.010", "O -3.177 0.011 0.010"], "at_the_reference": ["Zn 0.000 0.000 -1.722", "Zn -1.436 0.829 0.556", "Zn 0.000 -1.658 0.556", "Zn 1.436 0.830 0.556", "O 0.000 -1.813 -2.556", "O 1.570 0.907 -2.556", "O -1.571 0.907 -2.556", "O -1.593 0.920 2.541", "O 0.000 -1.840 2.541", "O 1.594 0.920 2.541", "O 1.577 -2.754 0.010", "O 1.597 2.743 0.010", "O 3.173 0.012 0.010", "O -1.577 -2.754 0.010", "O -3.174 0.012 0.010", "O -1.597 2.743 0.010", "Zn 0.000 0.000 3.253"]}, "run_times": ["r²SCAN relaxation of the perfect crystal, in the DFT code (4 atoms): 13 s on 8 vCPUs (AMD EPYC).", "r²SCAN relaxation of a fault, with single points of it and of the perfect crystal, in the DFT code (20 atoms): 61 s on 16 vCPUs (AMD EPYC).", "a search of a guest's sites and forms on the learned potential PET-MAD (240 atoms): 91 s on 16 vCPUs (AMD EPYC).", "r²SCAN runs of the wide cell without a guest, in the DFT code, 2 runs (240 atoms): 25 to 207 s each on 16 vCPUs (AMD EPYC).", "r²SCAN relaxation and single point of a guest at one site, in the DFT code, 6 runs (239 atoms): 409 to 708 s each on 16 vCPUs (AMD EPYC, Intel Xeon).", "HSE06 single points on r²SCAN's structures, in the DFT code (239 atoms): 3,442 s on 32 vCPUs (AMD EPYC 9755).", "PBEsol search for the perfect crystal's volume, in the DFT code (4 atoms): 4 s on 8 vCPUs (AMD EPYC).", "PBEsol single points on r²SCAN's structures, in the DFT code, 3 runs (239 atoms): 217 to 957 s each on 16 vCPUs (AMD EPYC, Intel Xeon, Intel Xeon 6975P-C)."]}